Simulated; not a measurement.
{"property": "local vibrational modes of a defect", "host": "monoclinic ZrO₂", "formula": "ZrO2", "defect": "Si on a site of Zr paired with an interstitial H", "symbol": "Si_Zr–H_i", "charge": "-1", "space_group_of_the_host": "P2_1/c", "series": ["Local modes of an interstitial H paired with another defect, in monoclinic ZrO₂", "Local modes of Si_Zr–H_i in monoclinic ZrO₂, by charge", "Local modes of Si_Zr–H_i(-1) across hosts"], "method": "Every value is calculated by DFT, and not measured, in the plane-wave PAW program VASP 6.6.1, and is in the meta-GGA r²SCAN unless it's under another method's name. The cell has 72 sites, on the lattice of r²SCAN in our DFT code, with one mean-value k-point, a cutoff of 500 eV and the PAW files H_GW, O_GW_new, Si and Zr_sv_GW. Its charge has a uniform background, and its forces no correction for that. Each run began with a rough one in PBEsol, from neutral atoms, whose mismatch in charge can set off a BRMIX warning there. The form and spin that it starts from were the lowest at this charge in HSE06, in a search of many sites, shapes and spins in our DFT code, on an earlier build, in which this charge is stable for some Fermi levels. That leaves out states whose carrier spreads into the host's bands. Such a search misses a lower form in about 4% of cases. r²SCAN relaxed that start, and moved each light atom (H#2 and Si#1) by ±0.02 Å along three axes. The other force constants began as the perfect supercell's in r²SCAN, with guessed springs for new bonds. Those that a local mode needs were then calculated, by further moves along it, until at least 95% of it lay along calculated moves. That analysis is by our own code. To compare methods, the screened hybrid HSE06 and the GGAs PBEsol and RPBE were each set to relax the defect in that cell, and to move it there along the highest of those modes, up to three (only the highest of a degenerate set), allowing for a small change in their shape. All keep that one lattice. Each method's own would change its values. A stretch's anharmonic levels solve Schrödinger's equation on r²SCAN's curve along that mode alone. That leaves out its coupling to bends, rotation and the neighbours' own motion, which matters most for H between two atoms or in a strong hydrogen bond. There is no dispersion term, spin–orbit coupling, temperature or zero-point expansion of the lattice.", "lab_check": "For modes of H, r²SCAN passed a check against 43 measured lines, mostly stretches, in Si, Ge, III–V and II–VI compounds and oxides. Taking the anharmonic fundamental where one is given, it was 3.3% off on average and 12% at worst, and its changes between defects in one host were 15% off, with the right sign in all 61 that were over 3%. Ten of those stretches have only a harmonic value, which was 5% too high on average. With the same anharmonic shifts, HSE06 was about 4% off (mostly too high), PBEsol 6% (mostly too low) and RPBE 3%. For modes of heavier atoms, r²SCAN passed a check against 45 measured lines in semiconductors, with none in an oxide. It found no mode for one. Its harmonic values of the rest were 2.0% off on average and 9% at worst, and its changes between defects in one host were 8% off, with the right sign in 269 of the 270 that were over 3%. HSE06 was about 2% off, and PBEsol and RPBE 3 to 4% too low. Over both H and heavier atoms, 45 isotope shifts were 4.6% off. Most of the measured lines were read in abstracts, reviews and tables, and no mode in a gap of the host's bands was among them.", "known_error": "In 95 defects in oxides, nitrides and other crystals with wide gaps, a cell of about twice this size changed local modes by 0.5% on average and 2.6% at most, but for one that relaxed otherwise. A 2×2×2 k-mesh changed those of about 120 defects by 0.2% on average and 3% at most. Harder PAW files at 950 eV changed 115 defects' modes by 0.5% on average and 7% at most. Moving every atom changed three defects' by at most 0.2%. A mode near a band's edge can count as local in one cell and not in another, and one can be missed if it's weakly localised, above all in a gap, or if it lies mostly on a displaced neighbour. Under 1,000 cm⁻¹ HSE06's values, which come from its forces, are now and then rough. ", "definitions": "A local mode here lies outside the perfect crystal's phonon bands (over 1% above their top, or in a gap and 2.5% clear of them), and has at least 30% of its kinetic energy on the light atoms and their neighbours. The defect's other atoms may have modes of their own, which are given apart, and only where they were calculated and lie over 2% above the bands. The point group is that of the atoms within about 3 Å of the defect, to 0.05 Å. Modes that it makes degenerate are given as one, at their mean, since the cell's shape and its k-points can split them, and can lower the point group too. Wavenumbers are harmonic unless they're called anharmonic, and are for each element's commonest isotope. Whether a mode shows in infrared absorption or Raman scattering isn't calculated. A light atom's force constants and own wavenumbers are with every other atom held, along its three principal axes, and aren't lines of a spectrum. Its quartiles are those of the wavenumbers among which its kinetic energy along that axis is shared once all atoms move. Inside the host's bands these are rough, since they rest mostly on the perfect crystal's force constants, and are no sharp lines. A small v is a vacancy.", "notes": ["PBEsol has no value for a mode that may mix strongly with others in that method, or that it found unstable."], "structure_in_r²SCAN": {"shape": "One Si lies 0.77 Å from a 7-fold site of Zr, with 1 H at 1.40 Å, 3 O at 1.63 to 1.66 Å and 1 Zr at 2.87 Å. One H lies between the sites, with 1 Si at 1.40 Å and 4 O at 2.08 to 2.29 Å. Those two atoms are 1.40 Å apart.", "point_group": "C1", "atoms_Å": {"Si#1": "0.000 0.000 0.000", "H#2": "1.293 -0.389 0.381", "O#3": "-0.509 1.248 0.913", "O#4": "-1.123 -1.187 -0.028", "O#5": "-0.125 0.483 -1.580", "Zr#6": "-1.891 -0.699 -2.049"}, "largest_force_left_eV/Å": 0.005}, "electrons_in_r²SCAN": {"net_spin_μB": 0, "least_gap_within_one_spin_at_the_k_point_eV": 4.03, "energies_of_other_net_spins_above_it_unrelaxed_eV": {"2 μB": 4.23}}, "top_of_the_host's_phonon_bands_in_r²SCAN": "806 cm⁻¹, from the force constants of a perfect cell of 144 sites. Those lack the long-range field of the longest longitudinal optical waves, which may lie higher, or in a gap. Without that field a gap among the optical bands can also close, and a mode in it then isn't listed.", "local_modes": [{"r²SCAN_wavenumber_cm⁻¹": 2700, "degeneracy": 1, "lies": "235% above the host's phonon bands", "motion": "It mainly stretches Si#1–H#2.", "shares_of_its_kinetic_energy": {"H#2": 0.97, "Si#1": 0.03}, "moves_for_a_longest_of_1": {"H#2": "0.92 -0.29 0.27"}, "changes_of_bonds_with_those_moves": {"Si#1–H#2": 1.03}, "isotopes_in_r²SCAN": [{"change": "D in place of H at H#2", "wavenumber_cm⁻¹": 1942, "shift_cm⁻¹": -758.4, "ratio_of_H's_to_D's": 1.391}, {"change": "³⁰Si in place of ²⁸Si at Si#1", "wavenumber_cm⁻¹": 2697, "shift_cm⁻¹": -2.9}], "anharmonic_in_r²SCAN": {"fundamental_cm⁻¹": 2637, "change_from_the_harmonic_%": -2.4, "first_overtone_cm⁻¹": 5210, "fundamental_with_D_cm⁻¹": 1909, "ratio_of_H's_to_D's": 1.381, "change_in_Si#1–H#2_in_Å_and_energy_in_eV": ["-0.288 1.673", "-0.144 0.335", "0.000 0.000", "0.144 0.222", "0.288 0.737", "0.432 1.387"]}, "by_method_cm⁻¹": {"r²SCAN": 2700, "HSE06": 2696, "PBEsol": 2562, "RPBE": 2654, "r²SCAN on a shifted 2×2×2 k-mesh": 2701}, "methods'_range_as_%_of_their_mean": 5.2}, {"r²SCAN_wavenumber_cm⁻¹": 976, "degeneracy": 1, "lies": "21% above the host's phonon bands", "motion": "H#2 moves across its bond to Si#1: a bend, or wag.", "shares_of_its_kinetic_energy": {"H#2": 0.5, "O#3": 0.26, "Si#1": 0.1, "O#4": 0.1}, "moves_for_a_longest_of_1": {"Si#1": "0.00 -0.07 -0.04", "H#2": "-0.06 -0.78 -0.62", "O#3": "-0.08 0.13 0.08", "O#4": "0.09 0.07 -0.01"}, "changes_of_bonds_with_those_moves": {"Si#1–O#3": 0.26, "Si#1–O#4": -0.17}, "isotopes_in_r²SCAN": [{"change": "D in place of H at H#2", "no_value": "It then mixes with other modes, or no longer counts as local."}, {"change": "³⁰Si in place of ²⁸Si at Si#1", "wavenumber_cm⁻¹": 973, "shift_cm⁻¹": -2.9}, {"change": "¹⁸O in place of ¹⁶O at O#3", "wavenumber_cm⁻¹": 967, "shift_cm⁻¹": -9.3}], "by_method_cm⁻¹": {"r²SCAN": 976, "HSE06": 965, "RPBE": 945, "r²SCAN on a shifted 2×2×2 k-mesh": 978}, "methods'_range_as_%_of_their_mean": 3.2}, {"r²SCAN_wavenumber_cm⁻¹": 941, "degeneracy": 1, "lies": "17% above the host's phonon bands", "shares_of_its_kinetic_energy": {"O#4": 0.5, "H#2": 0.25, "O#3": 0.11, "Si#1": 0.1}, "moves_for_a_longest_of_1": {"Si#1": "0.11 0.05 0.00", "H#2": "0.43 0.24 -0.87", "O#3": "-0.07 0.13 0.07", "O#4": "-0.25 -0.26 0.00", "O#5": "0.03 0.03 -0.05"}, "changes_of_bonds_with_those_moves": {"Si#1–O#3": 0.16, "Si#1–O#4": 0.47}, "isotopes_in_r²SCAN": [{"change": "D in place of H at H#2", "wavenumber_cm⁻¹": 928, "shift_cm⁻¹": -12.7, "ratio_of_H's_to_D's": 1.014}, {"change": "³⁰Si in place of ²⁸Si at Si#1", "wavenumber_cm⁻¹": 938, "shift_cm⁻¹": -2.9}, {"change": "¹⁸O in place of ¹⁶O at O#4", "wavenumber_cm⁻¹": 920, "shift_cm⁻¹": -20.6}], "by_method_cm⁻¹": {"r²SCAN": 941, "HSE06": 936, "RPBE": 918, "r²SCAN on a shifted 2×2×2 k-mesh": 941}, "methods'_range_as_%_of_their_mean": 2.4}, {"r²SCAN_wavenumber_cm⁻¹": 916, "degeneracy": 1, "lies": "14% above the host's phonon bands", "motion": "H#2 moves across its bond to Si#1: a bend, or wag.", "shares_of_its_kinetic_energy": {"H#2": 0.43, "O#3": 0.25, "Si#1": 0.24}, "moves_for_a_longest_of_1": {"Si#1": "0.00 -0.11 -0.08", "H#2": "0.18 0.91 0.38", "O#3": "-0.03 0.15 0.12", "O#4": "0.01 0.05 0.00"}, "changes_of_bonds_with_those_moves": {"Si#1–O#3": 0.32, "Si#1–O#4": -0.13}, "isotopes_in_r²SCAN": [{"change": "D in place of H at H#2", "no_value": "It then mixes with other modes, or no longer counts as local."}, {"change": "³⁰Si in place of ²⁸Si at Si#1", "wavenumber_cm⁻¹": 908, "shift_cm⁻¹": -7.6}, {"change": "¹⁸O in place of ¹⁶O at O#3", "wavenumber_cm⁻¹": 908, "shift_cm⁻¹": -7.5}]}, {"r²SCAN_wavenumber_cm⁻¹": 904, "degeneracy": 1, "lies": "12% above the host's phonon bands", "motion": "H#2 moves across its bond to Si#1: a bend, or wag.", "shares_of_its_kinetic_energy": {"H#2": 0.61, "O#5": 0.12, "O#3": 0.1, "O#4": 0.08, "Si#1": 0.05}, "moves_for_a_longest_of_1": {"Si#1": "0.05 -0.01 0.00", "H#2": "-0.34 -0.51 0.79", "O#3": "-0.03 0.07 0.07", "O#4": "-0.05 -0.07 0.03", "O#5": "-0.02 0.04 -0.10"}, "changes_of_bonds_with_those_moves": {"Si#1–O#3": 0.12, "Si#1–O#4": 0.11, "Si#1–O#5": 0.12}, "isotopes_in_r²SCAN": [{"change": "D in place of H at H#2", "no_value": "It then mixes with other modes, or no longer counts as local."}, {"change": "³⁰Si in place of ²⁸Si at Si#1", "wavenumber_cm⁻¹": 902, "shift_cm⁻¹": -1.6}]}, {"r²SCAN_wavenumber_cm⁻¹": 848, "degeneracy": 1, "lies": "5% above the host's phonon bands, but so near them that the longest longitudinal optical waves, which the cell lacks, may reach it", "motion": "It mainly stretches O#5–Si#1.", "shares_of_its_kinetic_energy": {"O#5": 0.51, "Si#1": 0.3, "H#2": 0.05, "O#4": 0.03}, "moves_for_a_longest_of_1": {"Si#1": "-0.07 -0.21 0.39", "H#2": "0.48 0.47 -0.74", "O#3": "-0.02 0.04 -0.01", "O#4": "0.11 0.16 -0.04", "O#5": "0.07 0.31 -0.71"}, "changes_of_bonds_with_those_moves": {"Si#1–O#4": -0.39, "Si#1–O#5": 1.19, "Si#1–Zr#6": 0.18}, "isotopes_in_r²SCAN": [{"change": "D in place of H at H#2", "no_value": "It then mixes with other modes, or no longer counts as local."}, {"change": "³⁰Si in place of ²⁸Si at Si#1", "wavenumber_cm⁻¹": 840, "shift_cm⁻¹": -8.6}, {"change": "¹⁸O in place of ¹⁶O at O#5", "wavenumber_cm⁻¹": 822, "shift_cm⁻¹": -26.2}]}], "light_atoms_in_r²SCAN": [{"atom": "H#2", "neighbours_Å": {"Si#1": 1.403}, "principal_axes": [{"axis": "-0.92 0.29 -0.27", "force_constant_eV/Å²": 26.2, "own_wavenumber_cm⁻¹": 2658, "quartiles_cm⁻¹": [2700, 2700, 2700]}, {"axis": "0.05 0.76 0.65", "force_constant_eV/Å²": 3.15, "own_wavenumber_cm⁻¹": 922, "quartiles_cm⁻¹": [920, 980, 980]}, {"axis": "0.40 0.58 -0.71", "force_constant_eV/Å²": 2.87, "own_wavenumber_cm⁻¹": 880, "quartiles_cm⁻¹": [900, 900, 920]}], "harmonic_zero_point_energy_saved_by_D_meV": 80}, {"atom": "Si#1", "neighbours_Å": {"H#2": 1.403, "O#3": 1.627, "O#4": 1.635, "O#5": 1.657, "Zr#6": 2.874}, "principal_axes": [{"axis": "-0.84 -0.12 -0.52", "force_constant_eV/Å²": 50.1, "own_wavenumber_cm⁻¹": 698, "quartiles_cm⁻¹": [350, 450, 690]}, {"axis": "-0.36 0.85 0.38", "force_constant_eV/Å²": 42.1, "own_wavenumber_cm⁻¹": 640, "quartiles_cm⁻¹": [330, 440, 920]}, {"axis": "0.40 0.51 -0.76", "force_constant_eV/Å²": 34.0, "own_wavenumber_cm⁻¹": 575, "quartiles_cm⁻¹": [320, 400, 850]}]}], "bonds_by_method_Å": {"Si#1–H#2": {"r²SCAN": 1.403, "HSE06": 1.407, "PBEsol": 1.427, "RPBE": 1.409, "r²SCAN on a shifted 2×2×2 k-mesh": 1.403}}, "host_crystal": {"primitive_cell_Å": ["5.1534 0.0000 -0.0098", "0.0000 5.2249 0.0000", "-0.8617 0.0000 5.2606"], "supercell_matrices": {"72 sites": [[-1, 1, 1], [-1, -1, 1], [1, 0, 2]]}}, "run_times": ["r²SCAN relaxation, force constants and local modes, in VASP, in the small cell (73 atoms): 3,664 s on 16 vCPUs (AMD EPYC).", "HSE06 relaxation and displacements, in VASP, in the small cell (73 atoms): 3,406 s on 32 vCPUs (AMD EPYC).", "PBEsol relaxation and displacements, in VASP, in the small cell (73 atoms): 545 s on 16 vCPUs (Intel Xeon).", "RPBE relaxation and displacements, in VASP, in the small cell (73 atoms): 422 s on 16 vCPUs (AMD EPYC).", "r²SCAN relaxation and displacements, in VASP, in the small cell, on a 2×2×2 k-mesh (73 atoms): 2,478 s on 16 vCPUs (AMD EPYC).", "r²SCAN single point at another spin, in VASP, in the small cell (73 atoms): 317 s on 16 vCPUs (AMD EPYC)."]}